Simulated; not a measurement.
{"film": "amorphous In–Ga–Zn oxide (In:Ga:Zn = 1:3:6)", "defect": "an oxygen vacancy", "series": "Oxygen vacancies in amorphous In–Ga–Zn oxide (In:Ga:Zn = 1:3:6), from site to site", "method": "Plane-wave PAW DFT in our DFT code, at the one k-point (¼, ¼, ¼) and at the film's own fixed lattice. r²SCAN found the structures, with the middle of a smooth cutoff at 330 eV in the searches and then at 540 eV. HSE06, DD-PBE0 and HISS are single points at those structures, at 510 eV. DD-PBE0 has 1/ε∞ = 0.288 of exact exchange, by the film's calculated ε∞, and HISS is a double range-separated hybrid. An even number of electrons was relaxed without spin, and then tested for a lower magnetic state in r²SCAN, but in the hybrids only at saddles with a narrow gap. \"HSE06, relaxed\" is no single point, but has each structure converged again in HSE06. At each charge DFT relaxed starting structures about the site, and for a full shell that stayed there a learned potential proposed more. The lowest form at the site was taken, which needn't be the lowest in the cell. Where hops were searched, it then settled, step by step, into any lower minimum that it reaches with its electrons kept, either over less than 0.2 eV or, if that minimum is no hop away, by a way no higher than its lowest hop. Values are for the settled form unless they say otherwise. A vacancy lies at that O site of the perfect film which is left over when all O are matched to those by the least movement, so it can move while trapped electrons stay on some of the same metals. An ionised one often settles at another site, and its main level then includes that move. Annealing, which wasn't done, would let an ionised one find lower sites and the glass close up further about it, and so raise its levels. A hop moves an O or H by over 1.5 Å to another site, or changes what an H is bonded to. It keeps any trapped electrons at every minimum and saddle on its way, and in r²SCAN has a barrier back of at least 0.15 eV. Its barrier is r²SCAN's highest saddle over the start, with no zero-point energy or correction for images. Where it has several, those within 0.1 eV of that one were tested too, and some lower ones, as where its prefactor is large. Its rate adds the waiting time over any of them that lengthens the wait by a quarter or more in some method. An untested one may still be the slowest. A rate is along that one way, and counts no time in any minimum but the start. A hop's end may fall further. A single hop may be undone, so these aren't the activation energies of diffusion. Climbing-image nudged elastic bands (NEBs) ran towards the likeliest neighbouring minima. A saddle was sought at each hump, and any that converged was relaxed down both sides, until saddles, or NEBs with no hump, joined the two ends, or a few rounds had run. The lowest hops found are given, with each sort of end in turn. Rates are from harmonic transition-state theory with quantum modes and no thermal expansion, times Skodje and Truhlar's tunnelling factor for a parabolic barrier. A prefactor is one saddle's rate divided by exp(−barrier/kT), so it includes the zero-point energy, which the barrier leaves out. Every method's rate has r²SCAN's prefactor, in which any other mode within 15 cm⁻¹ of zero counts as 15. The modes are the whole cell's, at the lower cutoff. Structures and charges are r²SCAN's. In, Ga and Zn count as bonded to O within 2.65, 2.35 and 2.5 Å, and to H within 2.45, 2.2 and 2.25. A bond to O is broken or made if it passes that by 0.15 Å on both sides. Coordinates are in Å from the O, the vacant site, the H or the middle of two H.", "film's_making": "The film is modelled by 8 cubic, periodic and stoichiometric cells of 154 atoms, with no surface and no hydrogen of their own. A learned potential cooled each from a melt, at 10 K/ps from 1,900 to 700 K, at no pressure. r²SCAN relaxed the cells to zero pressure, though a cube keeps a shear stress of about 1 GPa, and aged them: it put a vacancy (neutral, and +2) or a proton at each O, or a hydride beside each metal atom, relaxed, undid that and relaxed again, and kept any form that was over 0.04 eV lower with no O–O or metal–metal bond. A wider search can still find lower ones. A sputtered or ALD film isn't made so, and its structure may differ.", "known_errors": "At 34 sites r²SCAN's search was repeated with twice the effort and another seed. Of their 50 lowest barriers, 37 stayed within 0.05 eV. The rest moved by a median of 24%, and three several-fold, mostly as the defect began in another form. At the full cutoff and with opposite finite differences, 12 hops' r²SCAN prefactors moved by 0.08 of a decade (root mean square; 20%), but the harmonic approximation itself wasn't tested. Converged again in cells eight times as large, in r²SCAN at the lower cutoff, 61 barriers moved by 0.10 eV (root mean square; 12% of their mean), and most where the defect rearranges the film widely. Nine more had saddles whose filled level lay over r²SCAN's conduction edge or within 0.3 eV of it, and at least four of those ionised. Even with their electrons kept at the defect, the nine fell by 25% on average (17% in HSE06 at those structures), and two by over 75%. At the same structures, 31 r²SCAN barriers differed in VASP by 0.05 eV (root mean square; 6%). Against the RPA at the same structures, 36 barriers of defects with H were on average 12% lower in r²SCAN, and 7 to 8% in HSE06 and DD-PBE0, while HISS's scattered by 12%. For 24 of bare vacancies, the root mean square difference was 5% in HSE06 and DD-PBE0, 10% in r²SCAN and 14% in HISS. ", "lab_check": "We found no measured barrier or rate that is known to be this defect's, so these values are unchecked. Models of films' anneals and transistors' drift that were built on like calculations have missed their tests against measurements.", "cell": {"atoms": "In7 Ga21 Zn42 O84", "side_Å": 12.53, "film's_density_g/cm³": 5.44}, "site": "cell 1, site 139 (InGaZn), an O that was chosen at random, apart from its cell's others", "charges": [{"charge": "+2", "start": {"vacant_O_site_in_the_perfect_film": {"its_metals_(and_how_many_O_each_has)": "Ga at 1.83 Å (4 O), Zn at 2.04 Å (4 O), In at 2.13 Å (5 O)", "Bader_charge_e": -1.27, "electron's_potential_energy_over_the_mean_at_O_eV": 0.09}}, "search": "13 relaxations at neighbouring places, 35 NEBs and 44 saddles", "hops": [{"hop": "the vacancy moves", "saddles_on_the_way": 2, "at_the_highest": "a rearrangement on the way", "film's_change": {"furthest_move": "O by 1.51 Å", "move_over_0.5_Å": "5 O, 2 Ga and 2 Zn", "bonds_broken": "2 In–O, 1 Ga–O and 2 Zn–O", "bonds_made": "2 In–O, 2 Ga–O and 3 Zn–O"}, "saddle": {"its_unstable_mode_moves_most": "O", "moving_O's_metals": "Ga at 1.78 Å (4 O), Zn at 1.85 Å (5 O)", "atoms_within_3.5_Å_of_the_moving_O_xyz": "O 0.00 0.00 0.00; Ga 0.49 0.38 -1.67; Zn -1.06 0.60 1.39; Ga 1.81 -0.46 2.04; O 0.21 -1.10 2.56; Zn -0.81 -2.34 1.35; O 1.73 -0.95 -2.11; O -2.31 -0.99 1.66; O 1.70 1.85 -1.75; O -0.57 -3.13 -0.40; O 3.08 -0.65 0.74; O -2.90 1.59 0.52; O -0.44 1.03 -3.20", "imaginary_wavenumber_cm⁻¹": 110}, "end": {"metals_about_the_emptied_site": "Ga2Zn2"}, "end_over_the_start_eV": {"r²SCAN": -0.1, "HSE06": -0.02, "DD-PBE0": 0.0, "HISS": 0.09, "HSE06, relaxed": -0.02}, "barrier_eV": {"r²SCAN": 0.82, "HSE06": 0.94, "DD-PBE0": 0.99, "HISS": 1.14, "HSE06, relaxed": 0.95}, "barrier's_range_across_methods": {"eV": 0.32, "percent_of_their_mean": 33}, "zero-point_change_eV": -0.06, "rates": {"100 °C": {"prefactor_THz": 18.0, "log10_of_the_rate_per_second": {"r²SCAN": 2.2, "HSE06": 0.5, "DD-PBE0": -0.1, "HISS": -2.2, "HSE06, relaxed": 0.5}, "range_in_decades": 4.3}, "250 °C": {"prefactor_THz": 14.0, "log10_of_the_rate_per_second": {"r²SCAN": 5.2, "HSE06": 4.1, "DD-PBE0": 3.6, "HISS": 2.1, "HSE06, relaxed": 4.0}, "range_in_decades": 3.1}, "400 °C": {"prefactor_THz": 13.0, "log10_of_the_rate_per_second": {"r²SCAN": 7.0, "HSE06": 6.0, "DD-PBE0": 5.7, "HISS": 4.6, "HSE06, relaxed": 6.0}, "range_in_decades": 2.4}}}, {"hop": "the vacancy moves", "saddles_on_the_way": 2, "film's_change": {"furthest_move": "O by 2.30 Å", "move_over_0.5_Å": "5 O, 2 Ga and 3 Zn", "bonds_broken": "2 In–O, 1 Ga–O and 3 Zn–O", "bonds_made": "2 In–O, 1 Ga–O and 4 Zn–O"}, "saddle": {"its_unstable_mode_moves_most": "O", "moving_O's_metals": "Ga at 1.81 Å (4 O), Ga at 1.94 Å (4 O)", "atoms_within_3.5_Å_of_the_moving_O_xyz": "O 0.00 0.00 0.00; Ga 1.60 -0.16 0.83; Ga -1.14 1.31 -0.87; O -2.13 -0.16 -1.52; O -0.65 2.71 0.30; O 2.74 1.33 0.46; In -2.16 -0.91 2.04; O 1.61 -0.11 2.67; O 2.88 -1.43 0.34; Zn 2.01 2.40 -0.92; O -1.59 1.04 2.72; Ga -1.97 2.41 1.51; In -1.18 -1.03 -3.12", "imaginary_wavenumber_cm⁻¹": 96}, "end": {"metals_about_the_emptied_site": "InGaZn"}, "end_over_the_start_eV": {"r²SCAN": -0.53, "HSE06": -0.45, "DD-PBE0": -0.42, "HISS": -0.31, "HSE06, relaxed": -0.45}, "barrier_eV": {"r²SCAN": 0.96, "HSE06": 1.09, "DD-PBE0": 1.14, "HISS": 1.29, "HSE06, relaxed": 1.1}, "barrier's_range_across_methods": {"eV": 0.34, "percent_of_their_mean": 30}, "zero-point_change_eV": -0.07, "rates": {"100 °C": {"prefactor_THz": 52.0, "log10_of_the_rate_per_second": {"r²SCAN": 0.8, "HSE06": -1.1, "DD-PBE0": -1.7, "HISS": -3.7, "HSE06, relaxed": -1.1}, "range_in_decades": 4.5}, "250 °C": {"prefactor_THz": 41.0, "log10_of_the_rate_per_second": {"r²SCAN": 4.4, "HSE06": 3.1, "DD-PBE0": 2.6, "HISS": 1.2, "HSE06, relaxed": 3.0}, "range_in_decades": 3.2}, "400 °C": {"prefactor_THz": 37.0, "log10_of_the_rate_per_second": {"r²SCAN": 6.4, "HSE06": 5.4, "DD-PBE0": 5.0, "HISS": 3.9, "HSE06, relaxed": 5.4}, "range_in_decades": 2.5}}}, {"hop": "the vacancy moves", "saddles_on_the_way": 3, "film's_change": {"furthest_move": "O by 2.41 Å", "move_over_0.5_Å": "6 O, 2 Ga, 1 In and 1 Zn", "bonds_broken": "2 In–O and 2 Ga–O", "bonds_made": "2 In–O, 2 Ga–O and 2 Zn–O"}, "saddle": {"its_unstable_mode_moves_most": "O", "moving_O's_metals": "Ga at 2.03 Å (5 O), In at 2.04 Å (5 O), Zn at 2.07 Å (4 O)", "atoms_within_3.5_Å_of_the_moving_O_xyz": "O 0.00 0.00 0.00; Ga -0.30 0.72 -1.87; In -1.37 -1.52 0.09; Zn 0.61 -0.31 1.96; Ga 2.32 -0.42 -0.68; O 2.41 -0.38 1.18; O 1.42 0.05 -2.32; O -1.24 -0.95 -2.25; O 0.08 2.45 -1.23; O -0.59 -1.89 2.10; Ga -1.41 2.83 -0.33; O -3.29 -0.87 0.13", "imaginary_wavenumber_cm⁻¹": 100}, "end": {"metals_about_the_emptied_site": "In2GaZn"}, "end_over_the_start_eV": {"r²SCAN": 0.53, "HSE06": 0.68, "DD-PBE0": 0.73, "HISS": 0.93, "HSE06, relaxed": 0.67}, "barrier_eV": {"r²SCAN": 1.1, "HSE06": 1.33, "DD-PBE0": 1.43, "HISS": 1.77, "HSE06, relaxed": 1.32}, "barrier's_range_across_methods": {"eV": 0.67, "percent_of_their_mean": 48}, "zero-point_change_eV": -0.13, "rates": {"100 °C": {"prefactor_THz": 2200.0, "log10_of_the_rate_per_second": {"r²SCAN": 0.5, "HSE06": -2.6, "DD-PBE0": -3.9, "HISS": -8.5, "HSE06, relaxed": -2.5}, "range_in_decades": 9.1}, "250 °C": {"prefactor_THz": 1300.0, "log10_of_the_rate_per_second": {"r²SCAN": 4.5, "HSE06": 2.3, "DD-PBE0": 1.4, "HISS": -1.9, "HSE06, relaxed": 2.4}, "range_in_decades": 6.5}, "400 °C": {"prefactor_THz": 980.0, "log10_of_the_rate_per_second": {"r²SCAN": 6.8, "HSE06": 5.1, "DD-PBE0": 4.3, "HISS": 1.7, "HSE06, relaxed": 5.1}, "range_in_decades": 5.0}}}]}, {"charge": "0", "start": {"vacant_O_site_in_the_perfect_film": {"its_metals_(and_how_many_O_each_has)": "Ga at 1.83 Å (4 O), Zn at 2.04 Å (4 O), In at 2.13 Å (5 O)", "Bader_charge_e": -1.27, "electron's_potential_energy_over_the_mean_at_O_eV": 0.09}, "trapped_electrons": {"of_the_highest_filled_level": "Ga with 3 O has 23% (and gains 0.68 e), In with 4 O has 15% (and gains 0.47 e)", "closest_of_those_metals": "Ga–In at 3.15 Å, against 3.60 in the perfect film"}}, "search": "14 relaxations at neighbouring places, 19 NEBs and 20 saddles", "ionising": "It can give electrons to the conduction band. In r²SCAN the lowest such way found has its top 0.36 eV over the start. That is only an upper bound, and has no rate, since the band lies well over its true edge at this k-point. That way is lower than any hop that was found at this charge, so in r²SCAN it would probably ionise first.", "hops": [{"hop": "the vacancy moves", "saddles_on_the_way": 1, "film's_change": {"furthest_move": "O by 2.61 Å", "move_over_0.5_Å": "2 O", "bonds_broken": "3 Zn–O", "bonds_made": "1 In–O and 1 Ga–O"}, "saddle": {"its_unstable_mode_moves_most": "O", "moving_O's_metals": "Zn at 1.91 Å (3 O), Ga at 1.97 Å (4 O), Zn at 2.10 Å (4 O)", "atoms_within_3.5_Å_of_the_moving_O_xyz": "O 0.00 0.00 0.00; Zn -1.39 -0.75 -1.06; Ga 1.11 1.55 -0.49; Zn -0.29 -0.36 2.05; O -1.74 1.01 2.14; O 2.58 0.72 -1.20; O 1.22 2.43 1.18; Zn 0.63 -2.90 0.04; In -2.46 1.73 0.23; O -3.06 -0.42 0.03; Zn -0.51 2.52 2.25; O 0.73 0.85 3.30", "imaginary_wavenumber_cm⁻¹": 155}, "end": {"trapped_electrons": {"of_the_highest_filled_level": "Zn with 3 O has 16% (and gains 0.47 e), Zn with 3 O has 14% (and gains 0.42 e), Zn with 3 O has 12% (and gains 0.32 e)", "closest_of_those_metals": "Zn–Zn at 2.51 Å, against 3.12 in the perfect film"}, "metals_about_the_emptied_site": "Zn3"}, "end_over_the_start_eV": {"r²SCAN": -0.39, "HSE06": -0.39, "DD-PBE0": -0.39, "HISS": -0.39, "HSE06, relaxed": -0.39}, "barrier_eV": {"r²SCAN": 1.29, "HSE06": 1.51, "DD-PBE0": 1.69, "HISS": 1.98, "HSE06, relaxed": 1.51}, "barrier's_range_across_methods": {"eV": 0.7, "percent_of_their_mean": 44}, "zero-point_change_eV": -0.08, "rates": {"100 °C": {"prefactor_THz": 2800.0, "log10_of_the_rate_per_second": {"DD-PBE0": -7.3}}, "250 °C": {"prefactor_THz": 2200.0, "log10_of_the_rate_per_second": {"DD-PBE0": -0.9}}, "400 °C": {"prefactor_THz": 1900.0, "log10_of_the_rate_per_second": {"DD-PBE0": 2.7}}}, "notes": ["At the saddle, in r²SCAN, HSE06, HISS and relaxed HSE06, the highest filled level lies over the conduction edge or within 0.3 eV of it, so in a larger cell the band may take its electrons.", "At the saddle, the program warns of gap_may_close in relaxed HSE06.", "Its prefactor is unusually large, as the modes are much softer at the saddle. The harmonic rate may be too high."]}]}], "note_on_the_runs": "A run of rough relaxations has up to four, with the time of all and the steps of the longest.", "run_times": ["rough r²SCAN relaxations of a search, in our DFT code, 8 runs (153 atoms): 72 to 297 s each on 8 vCPUs (AMD EPYC, Intel Xeon).", "rough r²SCAN bands, with their saddles and descents, in our DFT code, 54 runs (153 atoms): 64 to 1,735 s each on 8 vCPUs (AMD EPYC, Intel Xeon).", "r²SCAN saddle search and single point, in our DFT code, 5 runs (153 atoms): 164 to 258 s each on 8 vCPUs (AMD EPYC, Intel Xeon).", "single points in HSE06, DD-PBE0, HISS, with the search for lower states, in our DFT code, 7 runs (153 atoms): 33 to 91 s each on one H200.", "HSE06 saddle search and single point, in our DFT code, 4 runs (153 atoms): 23 to 30 s each on one H200.", "r²SCAN relaxation and single point, in our DFT code, 4 runs (153 atoms): 127 to 184 s each on 8 vCPUs (AMD EPYC).", "HSE06 relaxation and single point, in our DFT code, 4 runs (153 atoms): 19 to 31 s each on one H200.", "the whole cell's rough r²SCAN force constants, by finite differences, in our DFT code, 6 runs (153 atoms): 128 to 163 s each on one H200.", "single points in HSE06, DD-PBE0, HISS, with the search for lower states, in our DFT code (153 atoms): 38 s on one H100.", "the whole cell's rough r²SCAN force constants, by finite differences, in our DFT code (153 atoms): 148 s on one H100.", "single points in r²SCAN, HSE06, DD-PBE0, HISS, with the search for lower states, in our DFT code, 2 runs (153 atoms): 38 to 49 s each on one H100."]}